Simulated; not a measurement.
{"material": "Pm-3m SrTl(110) on Pbcn Rh₂O₃(001)", "family": "metals on semiconductors and insulators", "design": {"substrate": "Rh2O3", "film": "SrTl", "fit": 1}, "method": "One abrupt interface between two stoichiometric slabs in vacuum, at 0 K, with the film strained to the substrate. Indices are on the axes of each space group's standard setting. Each crystal was relaxed beforehand in r²SCAN+rVV10 in VASP. The learned potential PET-MAD ranked its faces and endings, and with D3 chose the arrangement, and but for magnetic metals and some other magnets set the film's thinning and inner displacements and each slab's far face, which DFT holds as they are. r²SCAN+rVV10 in our DFT code (PAW, 480 eV, dipole correction) relaxed up to 6 Å on each side of the interface, and the same atoms of each slab alone, for up to three pairs of endings. The values are those of the pair with the highest work of separation less the cost of its two cuts, which is the potential's less what the bare slabs gain in DFT. Band edges are those of the unstrained bulk crystals in HSE06, plus any spin–orbit shift from r²SCAN in VASP, lined up by the atoms' potentials in each slab's middle, and followed to the interface along any field there.", "check_against_measurements": {"summary": "The barriers were compared with published measurements on 249 pairs, whatever face was measured and with a pair's two barriers related by its measured gap, and were 0.45 eV off for electrons and 0.53 for holes (root mean square), with the largest misses on wide gaps. Their differences between two substrates under one metal beat predicting none, though for electrons only narrowly without the gaps of over 5 eV, but those between two metals on one substrate didn't: they were 0.44 eV off against 0.38, though 70% of those measured at 0.2 eV or more had the right sign. The works were compared with those of 62 pairs, mostly from liquid drops on ceramics or glass and then raised by 28% (the median by which the solid metals' calculated surface energies exceed their liquids' measured surface tensions), and were 0.76 J/m² too high on average, most of all on nitrides, SiC and diamond, and their differences were worse than predicting none (1.04 against 0.54 J/m²). The dipole is unchecked. Where two metals' barriers were calculated to differ by 0.65 eV or more, the measured difference was typically a third of that, so a ranking of metals is the calculation's, and may not hold in real contacts. The 25 electron barriers that were calculated at 0.6 eV or less, with 1.5 eV or more for holes, were 0.5 eV too low on average. About a fifth of the library was added after this comparison: most of its magnets, ordered alloys and semimetals, every crystal of over 24 atoms, and those with Pr, Nd or a noble gas. Eleven electron barriers with those metals, seven of them Cr's, were then 0.77 eV off, or 0.43 without Cr on BN, which was 2.2 eV too low. Three more were stopped unfinished.", "properties": {"electron barrier": {"bar": "missed, with an error in a change of substrate of 0.63 eV, against a bar of 0.40 and 1.31 for predicting no change", "least_change_taken_as_resolved": "0.65 eV"}, "hole barrier": {"bar": "missed, with an error in a change of substrate of 0.80 eV, against a bar of 0.40 and 1.71 for predicting no change", "least_change_taken_as_resolved": "0.8 eV"}}, "failed": {"a barrier's change between two metals on one substrate": "an error of 0.44 eV, against a bar of 0.40 and 0.38 for predicting no change", "work of separation": "an error in a change of 1.04 J/m², against a bar of 0.45 and 0.54 for predicting no change"}}, "known_limit": "Against measurements of liquid metals on crystals with a gap, this method's works of separation did worse than predicting no change. They are those of ideal, clean faces, and can be many times the measured ones, above all on diamond, SiC and nitrides.", "warnings": ["Nothing tests how far the two crystals would react in time, or whether this interface could be grown. Other faces, endings or oxygen contents can give very different values."], "caution": "Some of these results are doubtful; see the notes after them.", "substrate": {"formula": "Rh2O3", "space_group": "Pbcn", "lattice_lengths_A": [7.244, 5.177, 5.38], "face": "(001)", "cells_in_the_ending": 1, "outer_planes_before_relaxing": "O, O₂ at 0.7 Å, Rh₂ at 1.2 Å, Rh₂ at 1.5 Å (the cut goes through a plane of O₂, and leaves it partly filled, with O)", "on_the_relaxed_bare_face": "each element's outermost atom lies at a depth of 0.0 Å for O and 1.0 Å for Rh", "hse06_gap_eV": 2.56, "r2scan_rvv10_gap_without_spin_orbit_coupling_eV": 0.99, "spin_orbit_coupling_included": true, "bare_ionisation_energy_eV": 7.44, "bare_electron_affinity_eV": 4.88}, "film": {"formula": "SrTl", "space_group": "Pm-3m", "lattice_lengths_A": [4.033, 4.033, 4.033], "face": "(110)", "cells_in_the_ending": 1, "outer_planes_before_relaxing": "SrTl, SrTl at 2.9 Å", "on_the_relaxed_bare_face": "each element's outermost atom lies at a depth of 0.0 Å for Sr and 0.1 Å for Tl", "note": "The lattice lengths are the unstrained crystal's, and the bare levels the strained film's.", "bare_work_function_eV": 3.19}, "fit": "3 cells of SrTl(110) on 2 of Rh₂O₃(001), with [1-11] along [100], in 75.0 Å² and 210 atoms; the film is strained by +4.8% and +3.7% in the plane and −2.1% along its normal", "values": {"electron_barrier_eV": 1.02, "hole_barrier_eV": 1.54, "work_of_separation_J_per_m2": 2.92, "shortest_distance_across_A": 2.23, "interface_dipole_eV": -2.71}, "standard_errors": {}, "definitions": {"electron_barrier_eV": "The substrate's conduction edge less the Fermi level.", "hole_barrier_eV": "The Fermi level less the substrate's valence edge.", "work_of_separation_J_per_m2": "The energy to part the interface into two relaxed slabs, with the film still strained.", "shortest_distance_across_A": "The shortest distance between an atom of the substrate and one of the film.", "interface_dipole_eV": "How far joining raises the film's levels against the substrate's, from where a common vacuum level puts them."}, "search": ["the learned potential PET-MAD, with D3's dispersion, relaxed 32 placings, and has a work of separation of 2.87 J/m² for this one", "Rh₂O₃ ends, before relaxing and in one cell of its face, in O, O₂ at 0.7 Å, Rh₂ at 1.2 Å, Rh₂ at 1.5 Å (the cut goes through a plane of O₂, and leaves it partly filled, with O)", "SrTl ends, before relaxing and in one cell of its face, in SrTl, SrTl at 2.9 Å"], "other_endings": [], "bonding": "shortest distance across 2.23 Å (Sr–O, the film's atom first); contacts within 1.17 times their covalent radii and 0.7 Å of both atoms' shortest: Sr–O 10.7 per nm² at 2.23–2.62 Å, Tl–O 1.3 per nm² at 2.33 Å, Tl–Rh 8.0 per nm² at 2.73–3.03 Å, Sr–Rh 4.0 per nm² at 2.89–3.01 Å", "structure": {"cell_A": [[0.0, 7.244, 0.0], [-10.354, 0.0, 0.0], [0.0, 0.0, 50.4]], "symbols": "O O O Rh Rh Rh Rh O O O O O O Rh Rh Rh Rh O O O O O O Rh Rh Rh Rh O O O O O O Rh Rh Rh Rh O O O O O O Rh Rh Rh Rh O O O O O O Rh Rh Rh Rh O O O O O O Rh Rh Rh Rh O O O O O O Rh Rh Rh Rh O O O O O O Rh Rh Rh Rh O O O O O O Rh Rh Rh Rh O O O O O O Rh Rh Rh Rh O O O O O O Rh Rh Rh Rh O O O O O O Rh Rh Rh Rh O O O O O O Rh Rh Rh Rh O O O O O O Rh Rh Rh Rh O O O O O O Rh Rh Rh Rh O O O O O O Rh Rh Rh Rh O O O O O O Rh Rh Rh Rh O O O Sr Tl Sr Tl Sr Tl Sr Tl Sr Tl Sr Tl Sr Tl Sr Tl Sr Tl Sr Tl Sr Tl Sr Tl Sr Tl Sr Tl Sr Tl", "substrate_atoms": 180, "positions_from_the_learned_potential_A": [[-4.88, 3.9, 6.91], [-2.09, 2.56, 7.53], [-4.65, 1.12, 7.57], [-3.83, 6.56, 8.05], [-1.29, 4.37, 7.94], [-1.32, 0.84, 8.22], [-3.9, 2.89, 8.21], [-3.15, 4.76, 8.74], [-0.59, 6.18, 8.65], [-2.81, 0.09, 9.44], [-0.28, 3.62, 9.46], [-0.55, 1.1, 10.22], [-3.15, 2.53, 10.2], [-3.88, 4.39, 10.62], [-1.29, 6.49, 10.61], [-1.31, 2.85, 10.96], [-3.88, 0.79, 10.96], [-4.62, 6.15, 11.39], [-2.04, 4.72, 11.39], [-2.33, 7.24, 12.14], [-4.92, 3.62, 12.14], [-2.04, 2.53, 12.87], [-4.63, 1.1, 12.87], [-3.88, 6.47, 13.32], [-1.3, 4.4, 13.32], [-1.29, 0.77, 13.64], [-3.88, 2.85, 13.64], [-3.14, 4.72, 14.09], [-0.55, 6.15, 14.09], [-2.85, 0.0, 14.83], [-0.26, 3.62, 14.83], [-0.55, 1.1, 15.56], [-3.14, 2.53, 15.56], [-3.88, 4.4, 16.01], [-1.29, 6.47, 16.01], [-1.3, 2.85, 16.33], [-3.88, 0.77, 16.33], [-4.63, 6.15, 16.78], [-2.04, 4.72, 16.78], [-2.33, 0.0, 17.52], [-4.92, 3.62, 17.52], [-2.04, 2.53, 18.25], [-4.63, 1.1, 18.25], [-3.88, 6.47, 18.7], [-1.3, 4.4, 18.7], [-1.29, 0.77, 19.02], [-3.88, 2.85, 19.02], [-3.14, 4.72, 19.47], [-0.55, 6.15, 19.47], [-2.85, 0.0, 20.21], [-0.26, 3.62, 20.21], [-0.55, 1.1, 20.94], [-3.14, 2.53, 20.94], [-3.88, 4.4, 21.39], [-1.29, 6.47, 21.39], [-1.3, 2.85, 21.71], [-3.88, 0.77, 21.71], [-4.63, 6.15, 22.16], [-2.04, 4.72, 22.16], [-2.33, 0.0, 22.9], [-4.92, 3.62, 22.9], [-2.04, 2.53, 23.63], [-4.63, 1.1, 23.63], [-3.88, 6.47, 24.08], [-1.3, 4.4, 24.08], [-1.29, 0.77, 24.4], [-3.88, 2.85, 24.4], [-3.14, 4.72, 24.85], [-0.55, 6.15, 24.85], [-2.86, 7.24, 25.59], [-0.26, 3.62, 25.58], [-0.54, 1.09, 26.33], [-3.15, 2.52, 26.32], [-3.87, 4.4, 26.76], [-1.28, 6.46, 26.75], [-1.3, 2.83, 27.08], [-3.87, 0.75, 27.12], [-4.62, 6.14, 27.51], [-2.03, 4.7, 27.52], [-2.33, 7.21, 28.25], [-4.87, 3.6, 28.27], [-2.02, 2.48, 29.03], [-4.55, 1.1, 29.1], [-3.74, 6.58, 29.64], [-1.24, 4.31, 29.41], [-1.3, 0.69, 29.75], [-3.81, 2.84, 29.91], [-2.94, 4.73, 30.45], [-0.47, 6.12, 30.07], [-0.2, 3.49, 30.95], [-10.06, 3.9, 6.91], [-7.26, 2.56, 7.53], [-9.82, 1.12, 7.57], [-9.01, 6.56, 8.05], [-6.46, 4.37, 7.94], [-6.5, 0.84, 8.22], [-9.08, 2.89, 8.21], [-8.32, 4.76, 8.74], [-5.77, 6.18, 8.65], [-7.99, 0.09, 9.44], [-5.46, 3.62, 9.46], [-5.73, 1.1, 10.22], [-8.33, 2.53, 10.2], [-9.06, 4.39, 10.62], [-6.46, 6.49, 10.61], [-6.49, 2.85, 10.96], [-9.06, 0.79, 10.96], [-9.8, 6.15, 11.39], [-7.22, 4.72, 11.39], [-7.5, 7.24, 12.14], [-10.1, 3.62, 12.14], [-7.22, 2.53, 12.87], [-9.8, 1.1, 12.87], [-9.06, 6.47, 13.32], [-6.47, 4.4, 13.32], [-6.47, 0.77, 13.64], [-9.06, 2.85, 13.64], [-8.31, 4.72, 14.09], [-5.73, 6.15, 14.09], [-8.03, 0.0, 14.83], [-5.44, 3.62, 14.83], [-5.73, 1.1, 15.56], [-8.31, 2.53, 15.56], [-9.06, 4.4, 16.01], [-6.47, 6.47, 16.01], [-6.47, 2.85, 16.33], [-9.06, 0.77, 16.33], [-9.8, 6.15, 16.78], [-7.22, 4.72, 16.78], [-7.5, 0.0, 17.52], [-10.09, 3.62, 17.52], [-7.22, 2.53, 18.25], [-9.8, 1.1, 18.25], [-9.06, 6.47, 18.7], [-6.47, 4.4, 18.7], [-6.47, 0.77, 19.02], [-9.06, 2.85, 19.02], [-8.31, 4.72, 19.47], [-5.73, 6.15, 19.47], [-8.03, 0.0, 20.21], [-5.44, 3.62, 20.21], [-5.73, 1.1, 20.94], [-8.31, 2.53, 20.94], [-9.06, 4.4, 21.39], [-6.47, 6.47, 21.39], [-6.47, 2.85, 21.71], [-9.06, 0.77, 21.71], [-9.8, 6.15, 22.16], [-7.22, 4.72, 22.16], [-7.5, 0.0, 22.9], [-10.09, 3.62, 22.9], [-7.22, 2.53, 23.63], [-9.8, 1.1, 23.63], [-9.06, 6.47, 24.08], [-6.47, 4.4, 24.08], [-6.47, 0.77, 24.4], [-9.06, 2.85, 24.4], [-8.31, 4.72, 24.85], [-5.73, 6.15, 24.85], [-8.03, 7.24, 25.59], [-5.43, 3.63, 25.58], [-5.72, 1.09, 26.32], [-8.32, 2.52, 26.33], [-9.05, 4.4, 26.75], [-6.45, 6.46, 26.77], [-6.46, 2.84, 27.08], [-9.05, 0.74, 27.12], [-9.8, 6.14, 27.48], [-7.19, 4.71, 27.52], [-7.49, 7.18, 28.31], [-10.09, 3.6, 28.23], [-7.18, 2.48, 28.97], [-9.73, 1.06, 29.09], [-8.93, 6.51, 29.61], [-6.41, 4.33, 29.44], [-6.47, 0.72, 29.73], [-8.99, 2.8, 29.8], [-8.19, 4.67, 30.31], [-5.65, 6.15, 30.26], [-5.54, 3.34, 30.99], [-7.6, 3.06, 43.49], [-7.61, 6.68, 43.35], [-9.32, 5.46, 40.59], [-5.87, 4.25, 40.73], [-7.6, 3.05, 37.84], [-7.6, 6.68, 37.84], [-9.25, 5.76, 35.17], [-5.89, 4.27, 35.21], [-7.56, 3.37, 32.22], [-7.9, 7.1, 32.08], [-4.15, 5.47, 43.49], [-4.15, 1.85, 43.35], [-5.87, 0.64, 40.59], [-2.42, 6.67, 40.73], [-4.15, 5.47, 37.84], [-4.15, 1.85, 37.84], [-5.87, 0.65, 34.95], [-2.49, 6.55, 35.02], [-4.59, 5.16, 32.14], [-3.41, 1.14, 32.01], [-0.7, 0.64, 43.49], [-0.7, 4.26, 43.35], [-2.42, 3.05, 40.59], [-9.32, 1.84, 40.73], [-0.69, 0.64, 37.84], [-0.69, 4.26, 37.84], [-2.46, 2.91, 35.06], [-9.37, 2.21, 35.07], [-1.05, 5.35, 32.1], [-0.32, 1.54, 32.32]], "relaxed_positions_A": [[-4.88, 3.9, 6.91], [-2.09, 2.56, 7.53], [-4.65, 1.12, 7.57], [-3.83, 6.56, 8.05], [-1.29, 4.37, 7.94], [-1.32, 0.84, 8.22], [-3.9, 2.89, 8.21], [-3.15, 4.76, 8.74], [-0.59, 6.18, 8.65], [-2.81, 0.09, 9.44], [-0.28, 3.62, 9.46], [-0.55, 1.1, 10.22], [-3.15, 2.53, 10.2], [-3.88, 4.39, 10.62], [-1.29, 6.49, 10.61], [-1.31, 2.85, 10.96], [-3.88, 0.79, 10.96], [-4.62, 6.15, 11.39], [-2.04, 4.72, 11.39], [-2.33, 7.24, 12.14], [-4.92, 3.62, 12.14], [-2.04, 2.53, 12.87], [-4.63, 1.1, 12.87], [-3.88, 6.47, 13.32], [-1.3, 4.4, 13.32], [-1.29, 0.77, 13.64], [-3.88, 2.85, 13.64], [-3.14, 4.72, 14.09], [-0.55, 6.15, 14.09], [-2.85, 0.0, 14.83], [-0.26, 3.62, 14.83], [-0.55, 1.1, 15.56], [-3.14, 2.53, 15.56], [-3.88, 4.4, 16.01], [-1.29, 6.47, 16.01], [-1.3, 2.85, 16.33], [-3.88, 0.77, 16.33], [-4.63, 6.15, 16.78], [-2.04, 4.72, 16.78], [-2.33, 0.0, 17.52], [-4.92, 3.62, 17.52], [-2.04, 2.53, 18.25], [-4.63, 1.1, 18.25], [-3.88, 6.47, 18.7], [-1.3, 4.4, 18.7], [-1.29, 0.77, 19.02], [-3.88, 2.85, 19.02], [-3.14, 4.72, 19.47], [-0.55, 6.15, 19.47], [-2.85, 0.0, 20.21], [-0.26, 3.62, 20.21], [-0.55, 1.1, 20.94], [-3.14, 2.53, 20.94], [-3.88, 4.4, 21.39], [-1.29, 6.47, 21.39], [-1.3, 2.85, 21.71], [-3.88, 0.77, 21.71], [-4.63, 6.15, 22.16], [-2.04, 4.72, 22.16], [-2.33, 0.0, 22.9], [-4.92, 3.62, 22.9], [-2.04, 2.53, 23.63], [-4.63, 1.1, 23.63], [-3.88, 6.47, 24.08], [-1.3, 4.4, 24.08], [-1.29, 0.77, 24.4], [-3.88, 2.85, 24.4], [-3.14, 4.72, 24.85], [-0.55, 6.15, 24.85], [-2.86, 7.24, 25.59], [-0.26, 3.62, 25.58], [-0.54, 1.08, 26.32], [-3.14, 2.52, 26.32], [-3.88, 4.4, 26.77], [-1.29, 6.44, 26.76], [-1.29, 2.83, 27.09], [-3.89, 0.75, 27.11], [-4.63, 6.14, 27.52], [-2.04, 4.7, 27.53], [-2.35, 7.21, 28.26], [-4.88, 3.62, 28.27], [-2.05, 2.49, 29.03], [-4.6, 1.13, 29.07], [-3.78, 6.58, 29.61], [-1.25, 4.32, 29.41], [-1.33, 0.71, 29.78], [-3.85, 2.84, 29.91], [-2.97, 4.75, 30.42], [-0.48, 6.13, 30.07], [-0.19, 3.54, 30.95], [-10.06, 3.9, 6.91], [-7.26, 2.56, 7.53], [-9.82, 1.12, 7.57], [-9.01, 6.56, 8.05], [-6.46, 4.37, 7.94], [-6.5, 0.84, 8.22], [-9.08, 2.89, 8.21], [-8.32, 4.76, 8.74], [-5.77, 6.18, 8.65], [-7.99, 0.09, 9.44], [-5.46, 3.62, 9.46], [-5.73, 1.1, 10.22], [-8.33, 2.53, 10.2], [-9.06, 4.39, 10.62], [-6.46, 6.49, 10.61], [-6.49, 2.85, 10.96], [-9.06, 0.79, 10.96], [-9.8, 6.15, 11.39], [-7.22, 4.72, 11.39], [-7.5, 7.24, 12.14], [-10.1, 3.62, 12.14], [-7.22, 2.53, 12.87], [-9.8, 1.1, 12.87], [-9.06, 6.47, 13.32], [-6.47, 4.4, 13.32], [-6.47, 0.77, 13.64], [-9.06, 2.85, 13.64], [-8.31, 4.72, 14.09], [-5.73, 6.15, 14.09], [-8.03, 0.0, 14.83], [-5.44, 3.62, 14.83], [-5.73, 1.1, 15.56], [-8.31, 2.53, 15.56], [-9.06, 4.4, 16.01], [-6.47, 6.47, 16.01], [-6.47, 2.85, 16.33], [-9.06, 0.77, 16.33], [-9.8, 6.15, 16.78], [-7.22, 4.72, 16.78], [-7.5, 0.0, 17.52], [-10.09, 3.62, 17.52], [-7.22, 2.53, 18.25], [-9.8, 1.1, 18.25], [-9.06, 6.47, 18.7], [-6.47, 4.4, 18.7], [-6.47, 0.77, 19.02], [-9.06, 2.85, 19.02], [-8.31, 4.72, 19.47], [-5.73, 6.15, 19.47], [-8.03, 0.0, 20.21], [-5.44, 3.62, 20.21], [-5.73, 1.1, 20.94], [-8.31, 2.53, 20.94], [-9.06, 4.4, 21.39], [-6.47, 6.47, 21.39], [-6.47, 2.85, 21.71], [-9.06, 0.77, 21.71], [-9.8, 6.15, 22.16], [-7.22, 4.72, 22.16], [-7.5, 0.0, 22.9], [-10.09, 3.62, 22.9], [-7.22, 2.53, 23.63], [-9.8, 1.1, 23.63], [-9.06, 6.47, 24.08], [-6.47, 4.4, 24.08], [-6.47, 0.77, 24.4], [-9.06, 2.85, 24.4], [-8.31, 4.72, 24.85], [-5.73, 6.15, 24.85], [-8.03, 7.24, 25.58], [-5.43, 3.63, 25.57], [-5.72, 1.1, 26.32], [-8.31, 2.52, 26.32], [-9.05, 4.4, 26.76], [-6.46, 6.46, 26.76], [-6.45, 2.85, 27.07], [-9.06, 0.75, 27.1], [-9.8, 6.13, 27.49], [-7.19, 4.72, 27.52], [-7.48, 7.19, 28.29], [-10.09, 3.62, 28.25], [-7.21, 2.48, 28.95], [-9.77, 1.08, 29.05], [-8.95, 6.51, 29.56], [-6.43, 4.34, 29.42], [-6.51, 0.76, 29.76], [-9.01, 2.79, 29.78], [-8.2, 4.68, 30.28], [-5.68, 6.15, 30.27], [-5.58, 3.34, 30.98], [-7.56, 2.99, 43.52], [-7.57, 6.61, 43.38], [-9.29, 5.4, 40.62], [-5.83, 4.19, 40.76], [-7.56, 2.99, 37.87], [-7.56, 6.61, 37.87], [-9.23, 5.68, 35.2], [-5.94, 4.31, 35.2], [-7.6, 3.44, 32.21], [-7.92, 7.13, 32.09], [-4.11, 5.4, 43.52], [-4.12, 1.78, 43.38], [-5.83, 0.57, 40.62], [-2.38, 6.6, 40.76], [-4.11, 5.4, 37.87], [-4.11, 1.78, 37.87], [-5.87, 0.68, 34.92], [-2.5, 6.6, 35.01], [-4.59, 5.15, 32.13], [-3.4, 1.11, 31.97], [-0.66, 0.57, 43.52], [-0.67, 4.2, 43.38], [-2.38, 2.98, 40.62], [-9.28, 1.77, 40.76], [-0.66, 0.57, 37.87], [-0.66, 4.19, 37.87], [-2.43, 2.91, 35.08], [-9.34, 2.11, 35.03], [-1.06, 5.38, 32.1], [-0.29, 1.58, 32.21]], "largest_force_eV_per_A": 0.061}, "notes_on_the_results": {"warnings": ["Alone, the slab of Rh₂O₃ has states deep in its gap, as a face that isn't fully reconstructed does. Its bare levels, the dipole and the work may therefore be far from a real surface's, and so may the line-up where the crystals hardly bond.", "The joined cell has rearranged, moving an atom of Tl in SrTl by 2.6 Å, and another search could end elsewhere."]}, "run_times": ["structure search with the learned potential PET-MAD and D3 (210 atoms): 953 s on 16 vCPUs (AMD EPYC).", "r²SCAN+rVV10 potentials and edges of a bulk crystal in our DFT code (20 atoms): 10 s on 16 vCPUs (AMD EPYC).", "HSE06 band edges of a bulk crystal in our DFT code (20 atoms): 6 s on 60 vCPUs (AMD EPYC).", "r²SCAN+rVV10 relaxation of a slab in our DFT code, 3 runs (30 to 210 atoms): 38 to 448 s each on 16 vCPUs (AMD EPYC, Intel Xeon).", "r²SCAN+rVV10 single point of a slab in our DFT code, 2 runs (180 to 210 atoms): 226 to 385 s each on 60 vCPUs (AMD EPYC, Intel Xeon).", "r²SCAN+rVV10 single point of a slab in our DFT code (30 atoms): 30 s on 16 vCPUs (AMD EPYC)."]}